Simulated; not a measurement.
{"formula": "RaSi7P10", "space_group": "P1", "property": "Bader charges", "method": {"name": "r²SCAN, with Bader's analysis of the density", "program": "our DFT code", "known_error": "In our tests on over 100 crystals, our DFT code's and VASP's mean charges of an element differed by 0.01 e in the median, and by about 0.3 e at most, in perchlorates, where our DFT code's match a calculation with all the electrons."}, "notes": ["Sites are numbered by element in the order of the structure's list, and are given only where an element's atoms differ by 0.05 e or more.", "A Bader charge is not an oxidation state: in a salt it's usually smaller, and in an alloy it also counts how the atoms share the space.", "Our own script averages the atoms' charges, and gives any maximum of the density on a bond between two like atoms of a non-metal or metalloid to those atoms.", "The values leave out spin–orbit coupling.", "The remaining notes are on the crystal's structure and ground state.", "Nearly all the compounds of Ra from which the hull is built are copies of like elements' compounds, so a missing competing phase is likelier than usual."], "values": {"mean_charges_e": {"Ra": 1.51, "Si": 2.06, "P": -1.59}, "charges_of_unlike_sites_e": {"P1": -1.57, "P2": -1.59, "P3": -1.6, "P4": -1.66, "P5": -1.56, "P6": -1.55, "P7": -1.6, "P8": -1.56, "P9": -1.6, "P10": -1.61}, "mean_basin_volumes_Å3": {"Ra": 30.3, "Si": 9.0, "P": 28.4}}, "structure": {"cell": {"a": 6.238, "b": 8.198, "c": 8.234, "alpha": 106.83, "beta": 98.68, "gamma": 105.33}, "sites": [["Ra", "1a", -0.0109, -0.0012, -0.0034], ["Si", "1a", 0.0329, 0.8234, 0.4453], ["Si", "1a", 0.2283, 0.5846, 0.0857], ["Si", "1a", 0.4059, 0.2982, 0.7364], ["Si", "1a", 0.4786, 0.6421, 0.5205], ["Si", "1a", 0.5609, 0.01, 0.3611], ["Si", "1a", 0.6576, 0.3827, 0.1703], ["Si", "1a", 0.9377, 0.4638, 0.6165], ["P", "1a", 0.0939, 0.3579, 0.815], ["P", "1a", 0.1999, 0.7242, 0.6416], ["P", "1a", 0.271, 0.0898, 0.4563], ["P", "1a", 0.3467, 0.4333, 0.2516], ["P", "1a", 0.4431, 0.8426, 0.0831], ["P", "1a", 0.5376, 0.1706, 0.911], ["P", "1a", 0.6561, 0.5514, 0.7212], ["P", "1a", 0.747, 0.905, 0.5531], ["P", "1a", 0.8253, 0.2541, 0.3469], ["P", "1a", 0.9111, 0.6366, 0.1644]], "relaxed_in": "r²SCAN", "starting_structure": "a guess, made by putting other elements into another crystal's structure, with its cell estimated from like compounds, by learned potentials and a fit to DFT's volumes"}, "ground_state": {"method": "r²SCAN", "program": "our DFT code", "energy_above_hull_meV_per_atom": 0, "magnetic_order": "none"}, "notes_on_the_results": {"notes": ["The remaining notes are on the crystal's structure and ground state.", "At its size, the gap in r²SCAN is typically 20 to 40% too narrow, by our tests, and can be under half the real one."]}, "run_times": {"this_property": ["Our DFT code, r²SCAN single point with Bader charges (18 atoms, 120 k-points): 45 s on 16 vCPUs (Intel Xeon)."]}}